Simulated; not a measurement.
{"formula": "Y2CuP2O", "space_group": "C2/m", "property": "lattice thermal conductivity", "of": {"temperature_K": 300}, "method": {"name": "the phonons' Boltzmann equation with three-phonon, four-phonon and isotope scattering but none by electrons, and wave-like tunnelling between branches, on forces from r²SCAN", "program": "The DFT code, phono3py 4.13 and FourPhonon 1.3, with our own scripts for the force constants", "known_error": "In our test of r²SCAN near 300 K on 44 crystals that are bonded in three dimensions, it lay typically 13% above single crystals' measured values and 50% above polycrystals', and one in ten was off by a factor of 2. None of those was a metal or a magnet, or held hydrogen."}, "notes": ["The crystal is taken as perfectly ordered, and any mixing of its elements on one kind of site, as in a solid solution, would usually lower the conductivity, and greatly if their masses differ widely.", "The conductivity is a mean over directions, for the perfect lattice as it is at 0 K, whether or not that survives to this temperature.", "The force constants were fitted to the forces in 118 randomly displaced supercells, without the long-range forces of Born charges, for which the crystal's gap in r²SCAN is too narrow.", "The strongest bonds set the cubic forces' share, which says little of a loosely held atom.", "The carriers' medians are weighted by the heat that each mode carries, and that of the free path needn't be the product of the other two. These medians follow whichever modes still carry the heat, so more scattering can raise them.", "The carriers' speed along a direction is only its part that way, and the figures that name no direction are of the mean.", "Branches are counted from the lowest at each wavevector.", "The phonons' mesh has 750 wavevectors, and a listed mode's share of the heat is that of all its equivalent wavevectors together. The modes nearest Γ also stand for the longer waves that the mesh misses, so their shares, and those of the lowest frequencies, depend on the mesh.", "Tunnelling between branches is in the conductivity, and is left out of the shares of the heat and of the medians.", "As calculated, the crystal has no gap, or one of under 0.1 eV. Heat that electrons carry, which is most of a good metal's, is left out, and so is their scattering of phonons.", "An element's sites are numbered in the order in which the structure lists them.", "The heat capacity and the diffusivity too are the vibrations' alone.", "Wavevectors q are in the reciprocal axes of the conventional cell.", "The remaining notes are on the crystal's structure and ground state.", "r²SCAN puts Cu's and Ag's filled d levels too high, so such a compound's gap is typically 0.6 to 1.1 eV too narrow, and can close."], "caution": "The crystal's structure or ground state is in some doubt; see the notes after the results.", "structure": {"cell": {"a": 14.441, "b": 3.992, "c": 10.129, "beta": 134.25}, "sites": [["Y", "4i", 0.1234, 0, 0.4422], ["Y", "4i", 0.175, 0, 0.1419], ["Cu", "4i", 0.3578, 0, 0.1116], ["P", "4i", 0.1497, 0, 0.7684], ["P", "4i", 0.4725, 0, 0.8656], ["O", "4i", 0.2848, 0, 0.439]], "relaxed_in": "r²SCAN", "starting_structure": "a guess, made by putting other elements into a known structure and scaling its cell"}, "values": {"conductivity_W_per_m_K": 3.3, "conductivity_by_axis_W_per_m_K": {"a": 3.2, "b": 4.6, "c": 2.9}, "principal_conductivities_W_per_m_K": [2.1, 3.3, 4.6], "isotopically_pure_conductivity_W_per_m_K": 3.3, "conductivity_in_100_nm_grains_W_per_m_K": 2.2, "conductivity_by_axis_within_one_100_nm_grain_W_per_m_K": {"a": 2.0, "b": 3.2, "c": 2.0}, "frequency_below_which_heat_is_carried_in_100_nm_grains_cm-1": {"50%": 66, "90%": 227}, "percent_of_heat_by_the_lowest_three_branches_in_100_nm_grains": 60, "lattice_thermal_diffusivity_mm2_per_s": 1.6, "isochoric_heat_capacity_MJ_per_m3_K": 2.11, "heat_carriers": {"median_free_path_nm": 40, "median_speed_km_per_s": 2.9, "median_lifetime_ps": 12, "percent_of_heat_capacity_that_carries_half_the_heat": 0.46}, "heat_carriers_along_the_best_direction": {"median_speed_km_per_s": 2.3, "median_lifetime_ps": 7.8, "percent_of_heat_capacity_that_carries_half_the_heat": 0.52}, "heat_carriers_along_the_worst_direction": {"median_speed_km_per_s": 2.0, "median_lifetime_ps": 14, "percent_of_heat_capacity_that_carries_half_the_heat": 0.22}, "frequency_below_which_heat_is_carried_cm-1": {"50%": 49, "90%": 178}, "percent_of_heat_by_frequency_cm-1": {"0 to 25": 12, "25 to 50": 39, "50 to 75": 20, "75 to 100": 7, "100 to 125": 6, "125 to 150": 3, "150 to 175": 3, "175 to 200": 2, "200 to 225": 2, "225 to 250": 3, "over 250": 4}, "percent_of_heat_by_branch": {"1": 20, "2": 30, "3": 24, "4": 4, "5": 2, "6": 1, "7 to 36": 19}, "modes_that_carry_the_most_heat": [{"branch": 3, "at": "q = (0, 1/15, 0)", "equivalent_wavevectors": 2, "frequency_cm-1": 34, "speed_km_per_s": 6.0, "lifetime_ps": 58, "percent_of_heat": 5.5}, {"branch": 3, "at": "q = (1/5, 1/15, 0)", "equivalent_wavevectors": 4, "frequency_cm-1": 47, "speed_km_per_s": 5.5, "lifetime_ps": 20, "percent_of_heat": 3.1}, {"branch": 2, "at": "q = (1/5, 0, 0)", "equivalent_wavevectors": 2, "frequency_cm-1": 23, "speed_km_per_s": 3.4, "lifetime_ps": 77, "percent_of_heat": 3.0}, {"branch": 2, "at": "q = (0, 1/15, 0)", "equivalent_wavevectors": 2, "frequency_cm-1": 22, "speed_km_per_s": 4.0, "lifetime_ps": 71, "percent_of_heat": 3.0}, {"branch": 3, "at": "q = (1/5, 1/15, −1/5)", "equivalent_wavevectors": 4, "frequency_cm-1": 53, "speed_km_per_s": 6.0, "lifetime_ps": 14, "percent_of_heat": 2.6}, {"branch": 2, "at": "q = (1/5, 1/15, 0)", "equivalent_wavevectors": 4, "frequency_cm-1": 31, "speed_km_per_s": 3.6, "lifetime_ps": 35, "percent_of_heat": 2.4}, {"branch": 2, "at": "q = (1/5, 0, −1/5)", "equivalent_wavevectors": 2, "frequency_cm-1": 25, "speed_km_per_s": 3.9, "lifetime_ps": 46, "percent_of_heat": 2.3}, {"branch": 3, "at": "q = (1/5, 0, 0)", "equivalent_wavevectors": 2, "frequency_cm-1": 37, "speed_km_per_s": 5.7, "lifetime_ps": 21, "percent_of_heat": 2.2}], "heat_capacity_weighted_anharmonic_linewidth_percent_of_frequency": 2.4, "cubic_forces_at_classical_thermal_displacements_percent_of_harmonic": 17, "four_phonon_percent_of_heat_carrying_phonons_scattering": 9, "tunnelling_percent_of_conductivity": 6}, "ground_state": {"method": "r²SCAN", "program": "dft", "energy_above_hull_meV_per_atom": 34, "magnetic_order": "none"}, "notes_on_the_results": {"notes": ["The direction of the lowest principal value lies 10° from the normal to a and b.", "The conductivity would be 11% higher without four-phonon scattering, and 1% lower in the relaxation-time approximation.", "Our own correction for the longest sound waves, which phono3py's mesh samples poorly, gives 15% of the conductivity.", "The grains' walls are taken to scatter every phonon. The conductivity in grains includes 0.19 W/(m K) of tunnelling, which was calculated again with the walls' scattering added to the modes' widths. The values by axis within one grain include tunnelling.", "Tunnelling isn't calculated again for the mean values without four-phonon scattering and with one isotope of each element, but is held at 0.19 W/(m K).", "By the fitted force constants, the lowest optical mode at Γ is 78 cm⁻¹, with 78% of its kinetic energy on Cu and 15% on Y (13% on Y2); and the lowest mode of the waves that double the cell, at q = (1, 0, 1/2), is 48 cm⁻¹, with 61% of its kinetic energy on Y (34% on Y2 and 27% on Y1) and 24% on Cu. A mode can be low because its atoms are heavy, so these shares needn't show which atom is held most loosely.", "A separate calculation of its harmonic spectrum, by frozen waves, found no imaginary mode at its own wavevectors.", "The remaining notes are on the crystal's structure and ground state.", "The crystal's relaxation moved far from the starting structure."]}, "run_times": {"this_property": ["Drawing of randomly displaced supercells: 2 s on 4 vCPUs (AMD EPYC).", "r²SCAN single point, 122 runs: from 13 s (48 atoms, 24 k-points) to 90 s (60 atoms, 4×4×4 k-mesh) on 16 vCPUs, summing to 58 min.", "phono3py and FourPhonon, phonon Boltzmann transport with three-phonon scattering and randomly sampled four-phonon processes, after a fit of force constants to given forces (12 atoms, 750 three-phonon q-points): 7.1 min on 16 vCPUs (AMD EPYC).", "Together these used 17 vCPU-hours."]}}